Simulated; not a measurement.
{"film": "amorphous In–Ga oxide (In:Ga = 3:1)", "defect": "an oxygen vacancy", "series": "Oxygen vacancies in amorphous In–Ga oxide (In:Ga = 3:1), from site to site", "method": "Plane-wave PAW DFT in our DFT code, at the one k-point (¼, ¼, ¼) and at the film's own fixed lattice. r²SCAN found the structures, with the middle of a smooth cutoff at 330 eV in the searches and then at 540 eV. HSE06, DD-PBE0 and HISS are single points at those structures, at 510 eV. DD-PBE0 has 1/ε∞ = 0.255 of exact exchange, by the film's calculated ε∞, and HISS is a double range-separated hybrid. An even number of electrons was relaxed without spin, and then tested for a lower magnetic state in r²SCAN, but in the hybrids only at saddles with a narrow gap. \"HSE06, relaxed\" is no single point, but has each structure converged again in HSE06. At each charge DFT relaxed starting structures about the site, and for a full shell that stayed there a learned potential proposed more. The lowest form at the site was taken, which needn't be the lowest in the cell. Where hops were searched, it then settled, step by step, into any lower minimum that it reaches with its electrons kept, either over less than 0.2 eV or, if that minimum is no hop away, by a way no higher than its lowest hop. Values are for the settled form unless they say otherwise. A vacancy lies at that O site of the perfect film which is left over when all O are matched to those by the least movement, so it can move while trapped electrons stay on some of the same metals. An ionised one often settles at another site, and its main level then includes that move. Annealing, which wasn't done, would let an ionised one find lower sites and the glass close up further about it, and so raise its levels. A hop moves an O or H by over 1.5 Å to another site, or changes what an H is bonded to. It keeps any trapped electrons at every minimum and saddle on its way, and in r²SCAN has a barrier back of at least 0.15 eV. Its barrier is r²SCAN's highest saddle over the start, with no zero-point energy or correction for images. Where it has several, those within 0.1 eV of that one were tested too, and some lower ones, as where its prefactor is large. Its rate adds the waiting time over any of them that lengthens the wait by a quarter or more in some method. An untested one may still be the slowest. A rate is along that one way, and counts no time in any minimum but the start. A hop's end may fall further. A single hop may be undone, so these aren't the activation energies of diffusion. Climbing-image nudged elastic bands (NEBs) ran towards the likeliest neighbouring minima. A saddle was sought at each hump, and any that converged was relaxed down both sides, until saddles, or NEBs with no hump, joined the two ends, or a few rounds had run. The lowest hops found are given, with each sort of end in turn. Rates are from harmonic transition-state theory with quantum modes and no thermal expansion, times Skodje and Truhlar's tunnelling factor for a parabolic barrier. A prefactor is one saddle's rate divided by exp(−barrier/kT), so it includes the zero-point energy, which the barrier leaves out. Every method's rate has r²SCAN's prefactor, in which any other mode within 15 cm⁻¹ of zero counts as 15. The modes are the whole cell's, at the lower cutoff. Structures and charges are r²SCAN's. In, Ga and Zn count as bonded to O within 2.65, 2.35 and 2.5 Å, and to H within 2.45, 2.2 and 2.25. A bond to O is broken or made if it passes that by 0.15 Å on both sides. Coordinates are in Å from the O, the vacant site, the H or the middle of two H.", "film's_making": "The film is modelled by 8 cubic, periodic and stoichiometric cells of 180 atoms, with no surface and no hydrogen of their own. A learned potential cooled each from a melt, at 10 K/ps from 1,900 to 700 K, at no pressure. r²SCAN relaxed the cells to zero pressure, though a cube keeps a shear stress of about 1 GPa, and aged them: it put a vacancy (neutral, and +2) or a proton at each O, or a hydride beside each metal atom, relaxed, undid that and relaxed again, and kept any form that was over 0.04 eV lower with no O–O or metal–metal bond. A wider search can still find lower ones. A sputtered or ALD film isn't made so, and its structure may differ.", "known_errors": "At 34 sites r²SCAN's search was repeated with twice the effort and another seed. Of their 50 lowest barriers, 37 stayed within 0.05 eV. The rest moved by a median of 24%, and three several-fold, mostly as the defect began in another form. At the full cutoff and with opposite finite differences, 12 hops' r²SCAN prefactors moved by 0.08 of a decade (root mean square; 20%), but the harmonic approximation itself wasn't tested. Converged again in cells eight times as large, in r²SCAN at the lower cutoff, 61 barriers moved by 0.10 eV (root mean square; 12% of their mean), and most where the defect rearranges the film widely. Nine more had saddles whose filled level lay over r²SCAN's conduction edge or within 0.3 eV of it, and at least four of those ionised. Even with their electrons kept at the defect, the nine fell by 25% on average (17% in HSE06 at those structures), and two by over 75%. At the same structures, 31 r²SCAN barriers differed in VASP by 0.05 eV (root mean square; 6%). Against the RPA at the same structures, 36 barriers of defects with H were on average 12% lower in r²SCAN, and 7 to 8% in HSE06 and DD-PBE0, while HISS's scattered by 12%. For 24 of bare vacancies, the root mean square difference was 5% in HSE06 and DD-PBE0, 10% in r²SCAN and 14% in HISS. ", "lab_check": "We found no measured barrier or rate that is known to be this defect's, so these values are unchecked. Models of films' anneals and transistors' drift that were built on like calculations have missed their tests against measurements.", "cell": {"atoms": "In54 Ga18 O108", "side_Å": 13.25, "film's_density_g/cm³": 6.51}, "site": "cell 8, site 91 (In3Ga), an O that was chosen at random, apart from its cell's others", "charges": [{"charge": "+2", "start": {"vacant_O_site_in_the_perfect_film,_which_isn't_the_chosen_one": {"its_metals_(and_how_many_O_each_has)": "Ga at 1.99 Å (6 O), Ga at 2.04 Å (5 O), In at 2.14 Å (6 O), In at 2.14 Å (6 O)", "Bader_charge_e": -1.3, "electron's_potential_energy_over_the_mean_at_O_eV": 0.27}}, "search": "21 relaxations at neighbouring places, 29 NEBs and 34 saddles", "hops": [{"hop": "the vacancy moves", "saddles_on_the_way": 1, "film's_change": {"furthest_move": "O by 1.64 Å", "move_over_0.5_Å": "1 O", "bonds_broken": "2 In–O and 1 Ga–O", "bonds_made": "2 In–O and 1 Ga–O"}, "saddle": {"its_unstable_mode_moves_most": "O", "moving_O's_metals": "Ga at 1.79 Å (4 O), In at 2.09 Å (5 O)", "atoms_within_3.5_Å_of_the_moving_O_xyz": "O 0.00 0.00 0.00; Ga -0.58 -1.67 -0.31; In -0.97 1.84 -0.21; O 0.80 -2.32 -1.44; O -2.62 0.74 -1.10; O 0.85 2.74 -0.64; O 2.97 -0.53 -0.06; O -0.54 2.38 1.82; In 1.50 -0.49 -2.62; Ga 0.28 1.13 2.96; In 2.70 1.66 -0.20; O -1.96 -1.92 -1.62; O 2.01 1.10 2.23; O -1.44 -2.77 0.87; In 2.62 -0.94 1.98; Ga -2.12 -0.30 -2.67; In -1.87 -1.52 2.52", "imaginary_wavenumber_cm⁻¹": 92}, "end": {"metals_about_the_emptied_site": "In2Ga2"}, "end_over_the_start_eV": {"r²SCAN": 0.09, "HSE06": 0.03, "DD-PBE0": 0.02, "HISS": -0.05, "HSE06, relaxed": 0.07}, "barrier_eV": {"r²SCAN": 0.28, "HSE06": 0.27, "DD-PBE0": 0.27, "HISS": 0.26, "HSE06, relaxed": 0.32}, "barrier's_range_across_methods": {"eV": 0.05, "percent_of_their_mean": 18}, "zero-point_change_eV": 0.0, "rates": {"100 °C": {"prefactor_THz": 5.1, "log10_of_the_rate_per_second": {"r²SCAN": 8.9, "HSE06": 9.1, "DD-PBE0": 9.1, "HISS": 9.1, "HSE06, relaxed": 8.4}, "range_in_decades": 0.7}, "250 °C": {"prefactor_THz": 5.4, "log10_of_the_rate_per_second": {"r²SCAN": 10.0, "HSE06": 10.1, "DD-PBE0": 10.1, "HISS": 10.2, "HSE06, relaxed": 9.7}, "range_in_decades": 0.5}, "400 °C": {"prefactor_THz": 5.5, "log10_of_the_rate_per_second": {"r²SCAN": 10.6, "HSE06": 10.7, "DD-PBE0": 10.7, "HISS": 10.8, "HSE06, relaxed": 10.4}, "range_in_decades": 0.4}}}, {"hop": "the vacancy moves", "saddles_on_the_way": 1, "film's_change": {"furthest_move": "O by 3.15 Å", "move_over_0.5_Å": "5 O", "bonds_broken": "5 In–O and 2 Ga–O", "bonds_made": "3 In–O and 3 Ga–O"}, "saddle": {"its_unstable_mode_moves_most": "O", "moving_O's_metals": "Ga at 1.86 Å (5 O), In at 2.05 Å (5 O)", "atoms_within_3.5_Å_of_the_moving_O_xyz": "O 0.00 0.00 0.00; Ga 1.80 0.06 0.48; In -1.22 -1.65 0.07; O 1.61 2.03 0.52; O 1.48 -0.83 2.08; In -1.30 0.84 -2.24; O -2.63 -0.22 -0.76; In -0.42 0.18 2.75; O -1.70 1.62 1.71; O -0.11 -0.76 -2.81; In -0.32 2.85 0.70; O 2.63 -1.03 -0.94; O -1.26 2.54 -1.11; O -1.99 -1.26 2.11; Ga -3.05 1.01 0.59; O -0.03 -3.13 0.99", "imaginary_wavenumber_cm⁻¹": 107}, "end": {"metals_about_the_emptied_site": "In3Ga"}, "end_over_the_start_eV": {"r²SCAN": -0.54, "HSE06": -0.57, "DD-PBE0": -0.57, "HISS": -0.61, "HSE06, relaxed": -0.51}, "barrier_eV": {"r²SCAN": 1.01, "HSE06": 1.02, "DD-PBE0": 1.03, "HISS": 1.09, "HSE06, relaxed": 1.08}, "barrier's_range_across_methods": {"eV": 0.07, "percent_of_their_mean": 7}, "zero-point_change_eV": -0.01, "rates": {"100 °C": {"prefactor_THz": 7.1, "log10_of_the_rate_per_second": {"r²SCAN": -0.8, "HSE06": -1.0, "DD-PBE0": -1.0, "HISS": -1.8, "HSE06, relaxed": -1.7}, "range_in_decades": 1.0}, "250 °C": {"prefactor_THz": 7.1, "log10_of_the_rate_per_second": {"r²SCAN": 3.1, "HSE06": 3.0, "DD-PBE0": 3.0, "HISS": 2.4, "HSE06, relaxed": 2.5}, "range_in_decades": 0.7}, "400 °C": {"prefactor_THz": 7.2, "log10_of_the_rate_per_second": {"r²SCAN": 5.3, "HSE06": 5.2, "DD-PBE0": 5.2, "HISS": 4.7, "HSE06, relaxed": 4.8}, "range_in_decades": 0.6}}}, {"hop": "the vacancy moves", "saddles_on_the_way": 2, "film's_change": {"furthest_move": "O by 2.24 Å", "move_over_0.5_Å": "8 O, 4 In and 1 Ga", "bonds_broken": "7 In–O and 2 Ga–O", "bonds_made": "8 In–O and 2 Ga–O"}, "saddle": {"its_unstable_mode_moves_most": "O", "moving_O's_metals": "Ga at 1.81 Å (4 O), Ga at 1.85 Å (6 O), In at 2.60 Å (7 O)", "atoms_within_3.5_Å_of_the_moving_O_xyz": "O 0.00 0.00 0.00; Ga 0.65 -0.48 1.63; Ga -1.63 0.83 -0.27; In 0.92 -2.26 -0.91; O 2.07 -1.35 0.84; O 1.84 -0.64 -1.86; O -1.66 0.08 -2.14; O -1.67 1.87 1.34; In 2.76 0.61 -0.63; O -2.92 -0.67 0.38; O -0.35 -1.74 2.55; O -1.31 2.56 -1.18; O 0.76 0.87 2.89; In 0.44 -0.13 -3.21; O -1.13 -2.96 -1.13", "imaginary_wavenumber_cm⁻¹": 74}, "end": {"metals_about_the_emptied_site": "In2Ga2"}, "end_over_the_start_eV": {"r²SCAN": 0.65, "HSE06": 0.57, "DD-PBE0": 0.58, "HISS": 0.58}, "barrier_eV": {"r²SCAN": 1.12, "HSE06": 1.06, "DD-PBE0": 1.06, "HISS": 1.07, "HSE06, relaxed": 1.06}, "barrier's_range_across_methods": {"eV": 0.07, "percent_of_their_mean": 6}, "zero-point_change_eV": 0.02, "rates": {"100 °C": {"prefactor_THz": 9.6, "log10_of_the_rate_per_second": {"r²SCAN": -2.2, "HSE06": -1.3, "DD-PBE0": -1.4, "HISS": -1.5, "HSE06, relaxed": -1.3}, "range_in_decades": 0.9}, "250 °C": {"prefactor_THz": 12.0, "log10_of_the_rate_per_second": {"r²SCAN": 2.2, "HSE06": 2.9, "DD-PBE0": 2.8, "HISS": 2.8, "HSE06, relaxed": 2.9}, "range_in_decades": 0.7}, "400 °C": {"prefactor_THz": 13.0, "log10_of_the_rate_per_second": {"r²SCAN": 4.7, "HSE06": 5.2, "DD-PBE0": 5.1, "HISS": 5.1, "HSE06, relaxed": 5.2}, "range_in_decades": 0.5}}, "notes": ["At the end, relaxing in HSE06 led to another structure, with a move of 1.2 Å, so that has no value."]}]}], "note_on_the_runs": "A run of rough relaxations has up to four, with the time of all and the steps of the longest.", "run_times": ["rough r²SCAN relaxations of a search, in our DFT code, 4 runs (179 atoms): 103 to 904 s each on 8 vCPUs (AMD EPYC, Intel Xeon).", "rough r²SCAN bands, with their saddles and descents, in our DFT code, 29 runs (179 atoms): 100 to 4,170 s each on 8 vCPUs (AMD EPYC, Intel Xeon).", "rough r²SCAN relaxations of a search, in our DFT code, 4 runs (179 atoms): 126 to 1,229 s each on 4 vCPUs (AMD EPYC, Intel Xeon).", "r²SCAN saddle search and single point, in our DFT code, 3 runs (179 atoms): 262 to 619 s each on 8 vCPUs (AMD EPYC).", "single points in HSE06, DD-PBE0, HISS, with the search for lower states, in our DFT code, 6 runs (179 atoms): 42 to 51 s each on one H100.", "HSE06 saddle search and single point, in our DFT code, 3 runs (179 atoms): 30 to 40 s each on one H100.", "r²SCAN relaxation and single point, in our DFT code, 3 runs (179 atoms): 220 to 223 s each on 8 vCPUs (AMD EPYC).", "HSE06 relaxation and single point, in our DFT code, 3 runs (179 atoms): 25 to 27 s each on one H100.", "the whole cell's rough r²SCAN force constants, by finite differences, in our DFT code, 4 runs (179 atoms): 209 to 269 s each on one H100."]}